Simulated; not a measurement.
{"reaction": "AlF3 + SnCl4 → AlClF2 + SnCl3F", "what": "Exchange of ligands in the gas: F on Al changes places with Cl on the Sn of SnCl4.", "about": "One reaction of two uncharged molecules in the gas. The first is a precursor for atomic layer or chemical vapour deposition, a fragment of one or the product of its earlier exchanges, and the other a co-reactant, etchant, by-product or radical that it may meet. Such reactions run where doses overlap, and are only analogues of those on a surface. The reaction was listed by rule, so the same pair may react faster in another way, and its molecules may never have been made. Each is taken as a monomer, though some, such as BH3 and many of Al's, dimerise. Formulas show which atoms are joined, and no multiple bonds.", "method": {"program": "PySCF 2.15.1, in Gaussian basis sets with density fitting. Elements beyond Kr have scalar-relativistic core potentials, and lighter ones no relativity.", "search": "The learned potential OrbMol-v2 searched each molecule's shapes, conformers and spins. It sought the path from random guesses with the bonds half made, and by drawing the free molecules together, and followed each saddle down on both sides. Isomers of one complex are taken to interconvert freely.", "structures": "The lowest few forms of each molecule and the lowest path's saddles were relaxed in ωB97X-D3(BJ), in def2-TZVP with def2-SVP on C and H. So were that path's intermediates, and the reactants' complex and the deepest one where the potential binds them by over 34 kJ/mol, in one whole spin. That functional also gave the harmonic vibrations (by finite differences), the dipoles, the Mayer bond orders and the Hirshfeld charges, whose free atoms are spherical, spin-restricted Hartree–Fock ones.", "energies": "Single points on those structures in def2-TZVPD, with no counterpoise correction. ωB97M-V is the main method, and each molecule has the spin that is lowest in it. Open shells are unrestricted, and so is a singlet saddle, pair's complex or molecule with a partly filled d shell, where ωB97X-D3(BJ) finds that lower. Those states were tested for stability only in that functional, from which the others start. The d⁰ molecules of Cr, Ru and Os were tested too, unless a doubt says otherwise, but are taken as open shells only where all four functionals prefer that by 8 kJ/mol or more, since exact exchange favours it. Other singlet molecules are restricted and untested. r²SCAN has no exact exchange, and usually puts barriers too low. Spin–orbit coupling is left out, but for the levels of free O, OH and halogen atoms, which are from separate first-order PBE0 runs in our DFT code.", "CCSD(T)": "On restricted Hartree–Fock orbitals with a frozen core, in def2-TZVPP, plus MP2's change on going to def2-QZVPP. It isn't extrapolated to a complete basis. Transition metals' outer s and p shells, and the d shells of Ga to Br and In to I, are correlated in these valence bases with no counterpoise correction, which overbinds their saddles and complexes (by up to 26 kJ/mol, or 39%, in a few tests in MP2).", "thermal_terms": "Ideal gases at 1 bar, of rigid rotors with unscaled harmonic vibrations, each in one conformer. The entropy of modes under about 100 cm⁻¹ is damped by Grimme's formula. All the methods share these terms.", "rates": "Transition-state theory from the free reactants over each saddle, with Eckart's tunnelling. That is in series with their meeting, as hard spheres 5 Å across, and with the products' parting, by detailed balance with such a meeting (or for a single product, with its falling apart at kT/h). They're forward rates, in the limit of high pressure, with any complex in a steady state. An error of 10 kJ/mol changes one eightfold at 300 °C. The shared entropies' error can be tenfold too, and isn't in the spread."}, "known_errors": ["Against measurements on small molecules, ωB97M-V missed three of our five marks. Its reaction enthalpies are off by 7 kJ/mol on average (8%) in 27 cases with no transition metal, which passed, and by 20 (24%) in 14 with one, which missed. Its 16 rates of abstraction are off threefold on average, which passed. Its 12 other rates are off twentyfold, and their changes between like cases by 106%, which missed. The worst are its only two of transition metals: Ti(NMe2)4 with NH3 is ten million times too slow, for no known reason, and Fe(CO)4 with H2, which changes spin, 20,000 times too fast. Its 20 activation energies are off by 7 kJ/mol (42%), which missed. In that order CCSD(T), which lacks that Ti case, is off by 6%, 16%, elevenfold, eightfold and 21%. Four more cases have no calculated rate. Nearly all the rates are of silanes and germanes, and none is of Mo, W, Ru, Rh or Ir, nor of an exchange between centres, a silylation, an addition to an oxo or a transfer of O.", "In 47 random cases with a rate, most of them small, a separate search from other random starts gave one over ten times higher in 1 (2%), by 300,000 times, and over ten times lower in 2.", "DFT refines only the potential's lowest saddle for a stage, unless that fails. "], "molecules": {"AlF3": {"spin": "singlet", "reacting_bonds": ["Al–F 1.64 Å, order 1.15"], "charges_e": ["Al +0.86"], "dipole_D": 0.0, "symmetry_number": 6}, "SnCl4": {"spin": "singlet", "reacting_bonds": ["Sn–Cl 2.28 Å, order 1.04"], "charges_e": ["Sn +0.56"], "dipole_D": 0.02, "symmetry_number": 12}, "AlClF2": {"spin": "singlet", "reacting_bonds": ["Al–Cl 2.06 Å, order 1.27"], "charges_e": ["Al +0.75"], "dipole_D": 0.44, "symmetry_number": 2}, "SnCl3F": {"spin": "singlet", "reacting_bonds": ["Sn–F 1.89 Å, order 0.87"], "charges_e": ["Sn +0.65"], "dipole_D": 1.12, "symmetry_number": 3}}, "reaction_enthalpy_at_298_K_kJ_mol": {"ωB97M-V": 52.9, "PW6B95-D3(BJ)": 55.0, "PBE0-D3(BJ)": 54.4, "r²SCAN-D4": 49.9, "CCSD(T)": 57.6, "range": "7.7 kJ/mol, 14% of their mean size", "signs": "agree"}, "of_which_zero_point_kJ_mol": -0.4, "reaction_entropy_at_298_K_J_mol_K": 23.4, "ωB97M-V_reaction_free_energy_at_1_bar_kJ_mol": {"100 °C": 44.1, "200 °C": 41.5, "300 °C": 39.0, "400 °C": 36.3}, "paths": [{"whole_spin": "singlet", "tries": 64, "path": "The lowest found. A lower one may exist.", "stages": [{"no_barrier": "On the potential the free reactants can fall together into an intermediate with both the old and the new bonds with no barrier. ωB97X-D3(BJ) single points at 20 places on that approach, from +1 to -90 kJ/mol over those molecules in their lowest spins, show none over 4 kJ/mol, though one between two of them wouldn't show, and that functional and basis tend to bind more than ωB97M-V does."}, {"no_barrier": "On the potential the free products can fall together into an intermediate with both the old and the new bonds with no barrier. ωB97X-D3(BJ) single points at 18 places on that approach, from +0 to -131 kJ/mol over those molecules in their lowest spins, show none over 4 kJ/mol, though one between two of them wouldn't show, and that functional and basis tend to bind more than ωB97M-V does."}], "lowest_complexes_found": [{"what": "an intermediate with both the old and the new bonds", "enthalpy_over_the_free_reactants_at_298_K_kJ_mol": {"ωB97M-V": -70.7, "PW6B95-D3(BJ)": -71.2, "PBE0-D3(BJ)": -68.8, "r²SCAN-D4": -77.3, "range": "8.5 kJ/mol, 12% of their mean size", "signs": "agree"}, "entropy_at_298_K_J_mol_K": -146.6, "parting": ["Al–F 1.72 Å, order 0.79", "Sn–Cl 2.43 Å, order 0.67"], "forming": ["Al–Cl 2.29 Å, order 0.62", "Sn–F 2.29 Å, order 0.26"], "charge_on_the_first_reactants_atoms_e": -0.19}, {"what": "the products' complex", "enthalpy_over_the_free_reactants_at_298_K_kJ_mol": {"ωB97M-V": -71.8, "PW6B95-D3(BJ)": -69.1, "PBE0-D3(BJ)": -65.1, "r²SCAN-D4": -80.0, "range": "14.9 kJ/mol, 21% of their mean size", "signs": "agree"}, "entropy_at_298_K_J_mol_K": -146.1, "parting": ["Al–F 1.80 Å, order 0.63", "Sn–Cl 4.48 Å, order 0.00"], "forming": ["Al–Cl 2.07 Å, order 1.24", "Sn–F 2.08 Å, order 0.40"], "other_bonds_between_the_two": ["F–Sn 2.21 Å, order 0.32"], "charge_on_the_first_reactants_atoms_e": -0.1}]}], "rates": {"no_saddle": "The methods enter only by the reaction's free energy, so their agreement says nothing of the rate's error.", "°C": [100, 200, 300, 400], "log10_rate_constant_cm3_per_molecule_and_s": {"ωB97M-V": [-15.8, -14.1, -13.0, -12.3], "PW6B95-D3(BJ)": [-16.0, -14.3, -13.2, -12.4], "PBE0-D3(BJ)": [-16.0, -14.3, -13.2, -12.4], "r²SCAN-D4": [-15.3, -13.8, -12.8, -12.0], "CCSD(T)": [-16.4, -14.6, -13.5, -12.6], "range": [1.1, 0.8, 0.7, 0.6]}, "ωB97M-V_log10_chance_per_collision": [-6.2, -4.6, -3.6, -2.8], "ωB97M-V_limited_at_300_°C_by": "the products' parting, so this is only a ceiling, and the need to line up can make the real rate far lower"}, "run_times": ["search over shapes, conformers and spins, with the learned potential OrbMol-v2, 4 runs (4 to 5 atoms): 13 to 18 s each on 4 vCPUs (AMD EPYC, Intel Xeon).", "ωB97X-D3(BJ) relaxations and vibrations, and single points in four functionals, in PySCF, 2 runs (4 atoms): 55 to 58 s each on 4 vCPUs (AMD EPYC).", "ωB97X-D3(BJ) relaxations and vibrations, and single points in four functionals, in PySCF, 2 runs (5 atoms): 92 to 148 s each on 8 vCPUs (AMD EPYC, Intel Xeon).", "search for a reaction's path, with the learned potential OrbMol-v2 (9 atoms): 124 s on 16 vCPUs (AMD EPYC).", "ωB97X-D3(BJ) single points along a path, in PySCF, 2 runs (9 atoms): 310 to 317 s each on 16 vCPUs (AMD EPYC).", "ωB97X-D3(BJ) relaxation of a complex, its vibrations, and single points in four functionals, in PySCF, 2 runs (9 atoms): 826 to 1,790 s each on 16 vCPUs (Intel Xeon).", "CCSD(T) in a triple-zeta basis, and MP2 in that and a quadruple-zeta one, in PySCF, 2 runs (4 atoms): 43 to 60 s each on 4 vCPUs (AMD EPYC).", "CCSD(T) in a triple-zeta basis, and MP2 in that and a quadruple-zeta one, in PySCF, 2 runs (5 atoms): 290 to 310 s each on 8 vCPUs (AMD EPYC)."]}